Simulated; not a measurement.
{"formula": "Ba4Pd2PtO10", "space_group": "P2_1/c", "property": "Bader charges", "method": {"name": "r²SCAN, with Bader's analysis of the density", "program": "our DFT code", "known_error": "In our tests on over 100 crystals, our DFT code's and VASP's mean charges of an element differed by 0.01 e in the median, and by about 0.3 e at most, in perchlorates, where our DFT code's match a calculation with all the electrons."}, "notes": ["Sites are numbered by element in the order of the structure's list, and are given only where an element's atoms differ by 0.05 e or more.", "A Bader charge is not an oxidation state: in a salt it's usually smaller, and in an alloy it also counts how the atoms share the space.", "Our own script averages the atoms' charges, and gives any maximum of the density on a bond between two like atoms of a non-metal or metalloid to those atoms.", "The values leave out spin–orbit coupling.", "The remaining notes are on the crystal's structure and ground state.", "In our tests on compounds of Rh, Ir, Pd, Pt or Au with oxygen or a halogen, the gap in r²SCAN was typically 30 to 50% narrower than HSE06's, which may itself be too wide."], "structure": {"cell": {"a": 7.246, "b": 13.456, "c": 5.733, "beta": 111.71}, "sites": [["Ba", "4e", 0.0725, 0.1405, 0.5221], ["Ba", "4e", 0.4731, 0.1106, 0.2267], ["Pd", "4e", 0.2599, 0.6547, 0.6522], ["Pt", "2a", 0, 0, 0], ["O", "4e", 0.0576, 0.1484, 0.0034], ["O", "4e", 0.2165, 0.5485, 0.3835], ["O", "4e", 0.2172, 0.5298, 0.8347], ["O", "4e", 0.2523, 0.7234, 0.9592], ["O", "4e", 0.4478, 0.1517, 0.7163]], "relaxed_in": "r²SCAN", "starting_structure": "a guess, made by putting other elements into another crystal's structure, and relaxing or resizing it with learned potentials"}, "values": {"mean_charges_e": {"Ba": 1.61, "Pd": 1.41, "Pt": 1.47, "O": -1.07}, "charges_of_unlike_sites_e": {"O1": -1.11, "O2": -1.03, "O3": -1.04, "O4": -1.03, "O5": -1.15}, "mean_basin_volumes_Å3": {"Ba": 23.3, "Pd": 11.1, "Pt": 12.2, "O": 13.2}}, "ground_state": {"method": "r²SCAN", "program": "our DFT code", "energy_above_hull_meV_per_atom": 11, "magnetic_order": "none"}, "notes_on_the_results": {"notes": ["The remaining notes are on the crystal's structure and ground state.", "The crystal's relaxation began in space group Pc with 34 atoms in the primitive cell, and ended within 0.03 Å of the higher symmetry of space group P2_1/c."]}, "run_times": {"this_property": ["Our DFT code, r²SCAN single point with Bader charges (34 atoms, 80 k-points): 53 s on 16 vCPUs (AMD EPYC)."]}}